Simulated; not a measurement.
{"subject": "Diffusion of O along the coincidence interface of Cu(111) with Si-terminated 3C-SiC(111)", "series": ["Solutes and the host's own atoms diffusing along the coincidence interface of Cu(111) with Si-terminated 3C-SiC(111), in which the moving element changes", "Diffusion of O along interfaces of Cu (fcc), in which the liner or cap changes"], "method": "Plane-wave PAW r²SCAN, at a cutoff of 540 eV, with no spin–orbit coupling, zero-point energy, tunnelling or entropy. The periodic cell has 163 sites and one defect, 9.1 Å from its images. Its size is fixed, as are the atoms at its second interface, 14.4 Å away through the Cu and 10.3 Å on the other side. The perfect crystal's cell has 108 sites, and meshes that are about as dense. A learned potential proposed the defect's forms and the hops between them, some of several atoms at once, from 4.5 Å into the Cu, where heights are negative, to 1.0 Å beyond the interface. The guest wasn't tried on the sites of the SiC or inside that, where it may lie lower. An optimiser of ours then relaxed on r²SCAN's forces the forms that might be lowest, and the forms and saddles of the lowest routes, aiming at 0.03 eV/Å, on 6 k-points and with a Gaussian smearing of 0.25 eV. Those runs had no spin. Hops in which atoms pass from site to site in a ring round the cell were left out. Each relaxed hop was traced from end to end, in steps that move no atom by more than about 1 Å, so a short one may have no points but its ends and its top. No frequencies were calculated. Each energy is a single point on 34 k-points, with a search for lower electronic states, extrapolated from a smearing of 0.15 eV. There the program solves a few k-points and interpolates to the rest, and the search's trials take a coarser mesh. The other methods are such single points on r²SCAN's deciding structures, on 34 k-points, scaled to their own volume of Cu: PBEsol (510 eV, lengths × 0.9964) and RPBE (510 eV, lengths × 1.0269). Lengths, charges and moments are r²SCAN's. A route is a chain of hops that carries O on without end, at least partly along the named direction, and its migration barrier is its highest point over that defect's lowest form. Each activation energy counts from the lowest state in its own cell, so where the interface binds the mover it can have a higher one than the crystal and still carry more. An activation energy adds the cost of forming that defect from the lowest state of O in the same cell, with the host's atoms taken from or given to the perfect crystal. O was made to travel only as an interstitial.", "known_errors": "In random cases without a gap, a second search, twice as hard and on another potential, changed the easiest direction's value by 0.03 eV on average (2% of the mean value), and by over 0.1 eV in 4 of 32, and the other direction's by 0.02 eV on average (1% of the mean value), and by over 0.1 eV in 3 of 32. In tests, mostly of metals' grain boundaries, a new search in a cell of about twice the area changed the easiest direction's value by 0.15 eV on average (8% of the mean value), and by over 0.1 eV in 7 of 12, and the other direction's by 0.13 eV on average (6% of the mean value), and by over 0.1 eV in 3 of 11. One ordered boundary or interface at 0 K isn't a real one, which is more disordered and has many routes.", "lab_check": "This sort missed its lab check, of activation energies along wires' interfaces. Differences between liners or caps were off by 0.39 eV, or 128% of their measured size. Real liners and caps are often amorphous, and ours are crystals.", "clean_interface": {"method": "r²SCAN", "surface_cells_of_wire_and_partner": [13, 9], "angle_between_their_shortest_lattice_vectors_deg": 13.9, "wire_strain_percent": 0, "partner_principal_strains_percent": [-1.4, -1.4], "wire_thickness_A": 14.4, "partner_thickness_A": 10.3, "wire_atoms_in_a_full_layer": 13, "wire_atoms_added_at_the_interface": 0, "wires_outer_layers": [{"atoms": 13, "spacing_from_the_partners_first_layer_A": 2.2}], "pairs_across_the_interface": {"Cu-C": {"shortest_A": 2.81}, "Cu-Si": {"shortest_A": 2.33, "within_2.92_A": {"pairs_per_nm2": 26.4, "mean_A": 2.55}}}, "work_of_separation_J_m2": 3.3, "work_of_parting_one_layer_within_the_wire_J_m2": 2.95, "found_by": "learned potentials' searches over translations and the number of the wire's atoms, with the lowest forms relaxed in r²SCAN. The orientation and termination were chosen, and the interface was kept sharp."}, "doubts": ["Some of these results are doubtful; see the notes after them."], "in_the_perfect_crystal": [{"defect": "O on a site", "searched": {"PET-MAD": {"starts": 5, "forms": 1}, "r²SCAN": {"forms": 1}}, "forms": [{"form": "A", "O": {"neighbours_A": {"Cu": [2.0, 2.0, 2.0, 2.0]}, "next_atom_beyond_those_A": 2.66, "Voronoi_volume_A3": 10.8, "from_the_nearest_Cu_site_A": 0.98, "Bader_charge_e": -1.06}, "over_the_lowest_form_eV": {"r²SCAN": 0.0}}], "lowest_form_over_the_lowest_state_of_O_here_eV": {"r²SCAN": 0.28, "PBEsol": 0.25, "RPBE": 0.21}}, {"defect": "O as an interstitial", "searched": {"PET-MAD": {"starts": 23, "forms": 2, "paths": 8}, "r²SCAN": {"forms": 2, "paths": 1}}, "forms": [{"form": "A", "O": {"neighbours_A": {"Cu": [1.96, 1.96, 1.96, 1.97, 1.97, 1.97]}, "next_atom_beyond_those_A": 3.13, "Voronoi_volume_A3": 7.6, "Bader_charge_e": -1.17}, "over_the_lowest_form_eV": {"r²SCAN": 0.0}}, {"form": "B", "O": {"neighbours_A": {"Cu": [1.85, 1.85, 1.85, 1.85]}, "next_atom_beyond_those_A": 2.99, "Voronoi_volume_A3": 9.1, "Bader_charge_e": -1.09}, "over_the_lowest_form_eV": {"r²SCAN": 0.46}}], "lowest_form_over_the_lowest_state_of_O_here_eV": {"r²SCAN": 0.0, "PBEsol": 0.0, "RPBE": 0.0}, "main_hops": [{"hop": 1, "between_forms": ["A", "B"], "atoms_that_move_A": [["O", 1.54]], "O_at_the_top": {"neighbours_A": {"Cu": [1.84, 1.84, 1.85, 2.1]}, "next_atom_beyond_those_A": 2.49, "Voronoi_volume_A3": 8.6, "Bader_charge_e": -1.1}, "top_over_its_two_ends_eV": {"r²SCAN": [0.59, 0.14]}, "top_over_the_lowest_form_eV": {"r²SCAN": 0.59}}], "lowest_route_in_any_direction": {"hops_in_a_repeat": 2, "repeat_A": 2.53, "highest_hop": 1, "migration_barrier_eV": {"r²SCAN": 0.59, "PBEsol": 0.57, "RPBE": 0.47}}}], "at_the_interface": [{"defect": "O on a site", "searched": {"PET-MAD": {"starts": 26, "forms": 10}, "r²SCAN": {"forms": 5}}, "forms": [{"form": "A", "O": {"height_A": -0.48, "neighbours_A": {"Si": [1.65], "Cu": [1.96, 2.08]}, "next_atom_beyond_those_A": 2.6, "Voronoi_volume_A3": 12.2, "from_the_nearest_Cu_site_A": 1.08, "Bader_charge_e": -1.44}, "over_the_lowest_form_eV": {"r²SCAN": 0.0}}, {"form": "B", "O": {"height_A": -0.48, "neighbours_A": {"Si": [1.64], "Cu": [2.0, 2.04]}, "next_atom_beyond_those_A": 2.68, "Voronoi_volume_A3": 12.2, "from_the_nearest_Cu_site_A": 1.11, "Bader_charge_e": -1.44}, "over_the_lowest_form_eV": {"r²SCAN": 0.04}}], "lowest_form_over_the_lowest_state_of_O_here_eV": {"r²SCAN": 0.12, "PBEsol": 0.13, "RPBE": 0.12}}, {"defect": "O as an interstitial", "searched": {"PET-MAD": {"starts": 149, "forms": 34, "paths": 116}, "r²SCAN": {"forms": 8, "paths": 4, "further_tops_looked_at": 10}}, "forms": [{"form": "A", "O": {"height_A": -0.31, "neighbours_A": {"Si": [1.64], "Cu": [1.92, 1.92, 1.92]}, "next_atom_beyond_those_A": 2.76, "Voronoi_volume_A3": 9.4, "Bader_charge_e": -1.44}, "over_the_lowest_form_eV": {"r²SCAN": 0.0}}, {"form": "B", "O": {"height_A": -0.31, "neighbours_A": {"Si": [1.64], "Cu": [1.88, 1.92, 2.0]}, "next_atom_beyond_those_A": 2.67, "Voronoi_volume_A3": 9.5, "Bader_charge_e": -1.44}, "atoms_between_sites": ["Cu", "O"], "over_the_lowest_form_eV": {"r²SCAN": 0.23}}, {"form": "C", "O": {"height_A": -0.31, "neighbours_A": {"Si": [1.64], "Cu": [1.87, 1.94, 1.99]}, "next_atom_beyond_those_A": 2.67, "Voronoi_volume_A3": 9.5, "Bader_charge_e": -1.44}, "over_the_lowest_form_eV": {"r²SCAN": 0.23}}, {"form": "D", "O": {"height_A": -0.3, "neighbours_A": {"Si": [1.64], "Cu": [1.86, 1.92, 2.05]}, "next_atom_beyond_those_A": 2.65, "Voronoi_volume_A3": 9.6, "Bader_charge_e": -1.45}, "over_the_lowest_form_eV": {"r²SCAN": 0.42}}], "lowest_form_over_the_lowest_state_of_O_here_eV": {"r²SCAN": 0.0, "PBEsol": 0.0, "RPBE": 0.0}, "main_hops": [{"hop": 1, "between_forms": ["D", "B"], "atoms_that_move_A": [["Cu", 0.77]], "Cu_at_the_top": {"height_A": -1.49, "neighbours_A": {"O": [1.86]}, "next_atom_beyond_those_A": 2.3, "Voronoi_volume_A3": 11.1, "Bader_charge_e": 0.23}, "top_over_its_two_ends_eV": {"r²SCAN": [0.02, 0.21]}, "top_over_the_lowest_form_eV": {"r²SCAN": 0.44}}, {"hop": 2, "between_forms": ["B", "C"], "atoms_that_move_A": [["O", 2.89]], "O_at_the_top": {"height_A": -0.09, "neighbours_A": {"Cu": [1.91, 1.99, 2.08], "Si": [1.92, 2.06]}, "next_atom_beyond_those_A": 2.42, "Voronoi_volume_A3": 8.8, "Bader_charge_e": -1.4}, "top_over_its_two_ends_eV": {"r²SCAN": [1.62, 1.62]}, "top_over_the_lowest_form_eV": {"r²SCAN": 1.85}}, {"hop": 3, "between_forms": ["C", "D"], "atoms_that_move_A": [["O", 3.37]], "O_at_the_top": {"height_A": -0.08, "neighbours_A": {"Si": [1.87, 2.01], "Cu": [1.92, 2.02, 2.08]}, "next_atom_beyond_those_A": 2.42, "Voronoi_volume_A3": 8.8, "Bader_charge_e": -1.45}, "top_over_its_two_ends_eV": {"r²SCAN": [1.71, 1.53]}, "top_over_the_lowest_form_eV": {"r²SCAN": 1.95}}, {"hop": 4, "between_forms": ["A", "C"], "atoms_that_move_A": [["O", 2.89]], "O_at_the_top": {"height_A": -0.08, "neighbours_A": {"Si": [1.91, 1.92], "Cu": [1.93, 2.03, 2.05]}, "next_atom_beyond_those_A": 2.37, "Voronoi_volume_A3": 8.8, "Bader_charge_e": -1.48}, "top_over_its_two_ends_eV": {"r²SCAN": [2.01, 1.78]}, "top_over_the_lowest_form_eV": {"r²SCAN": 2.01}}], "lowest_route_along_[-101]": {"highest_hop": 4, "migration_barrier_eV": {"r²SCAN": 2.01, "PBEsol": 1.63, "RPBE": 1.84}}, "lowest_route_along_[1-21]": {"highest_hop": 4, "migration_barrier_eV": {"r²SCAN": 2.01, "PBEsol": 1.63, "RPBE": 1.84}}}], "result": {"in the perfect crystal": {"carried_in_r²SCAN_by": "O as an interstitial", "activation_energy_eV": {"r²SCAN": 0.59, "PBEsol": 0.57, "RPBE": 0.47}}, "along [-101]": {"carried_in_r²SCAN_by": "O as an interstitial", "activation_energy_eV": {"r²SCAN": 2.01, "PBEsol": 1.63, "RPBE": 1.84}}, "along [1-21]": {"carried_in_r²SCAN_by": "O as an interstitial", "activation_energy_eV": {"r²SCAN": 2.01, "PBEsol": 1.63, "RPBE": 1.84}}, "segregation_energy_eV_negative_if_bound": {"r²SCAN": -2.67, "PBEsol": -2.43, "RPBE": -2.52}, "easiest_top_over_the_lowest_state_in_the_perfect_crystal_eV": {"r²SCAN": -0.66, "PBEsol": -0.8, "RPBE": -0.68}, "easiest_direction_less_the_perfect_crystal_eV": {"r²SCAN": 1.42, "PBEsol": 1.06, "RPBE": 1.38}, "agreement": "The methods agree on the sign. In r²SCAN, PBEsol and RPBE the activation energy is higher along the interface. They span 0.36 eV, or 25% of the largest.", "with_the_segregation_energy_counted": {"about": "That difference plus the segregation energy is the change in the activation energy of the flux of O, while it's dilute and in equilibrium with the perfect crystal. A strongly bound one soon fills its sites, and then gains less.", "easiest_direction_less_the_perfect_crystal_eV": {"r²SCAN": -1.25, "PBEsol": -1.37, "RPBE": -1.15}, "agreement": "The methods agree on the sign. In r²SCAN, PBEsol and RPBE that flux has a lower activation energy along the interface. They span 0.22 eV, or 16% of the largest."}, "log10_rates": {"about": "The common logarithm of (kT/h) exp(−E/kT), per second, with that activation energy as E. The prefactor is assumed, and entropies and correlation are left out, so it may be off by a few powers of ten.", "at_100_C": {"easiest direction": {"r²SCAN": -14.3, "PBEsol": -9.1, "RPBE": -12.0, "spread": 5.2}, "perfect crystal": {"r²SCAN": 4.9, "PBEsol": 5.2, "RPBE": 6.5, "spread": 1.6}}, "at_400_C": {"easiest direction": {"r²SCAN": -1.9, "PBEsol": 0.9, "RPBE": -0.6, "spread": 2.8}, "perfect crystal": {"r²SCAN": 8.7, "PBEsol": 8.9, "RPBE": 9.6, "spread": 0.9}}}}, "structures": {"of": "O as an interstitial, at the interface, relaxed in r²SCAN", "cell_A": [[8.8487, 2.1895, 0.0], [-6.3205, 6.5684, 0.0], [0.0, 0.0, 24.6907]], "interface_at_z_A": 12.35, "symbols": "Cu Cu Cu Cu Cu Cu Cu Cu Cu Cu Cu Cu Cu Si Si Si Si Si Si Si Si Si C C C C C C C C C Cu Cu Cu Cu Cu Cu Cu Cu Cu Cu Cu Cu Cu Cu Cu Cu Cu Cu Cu Cu Cu Cu Cu Cu Cu Cu Cu Cu Cu Cu Cu Cu Cu Cu Cu Cu Cu Cu Cu Cu Cu Cu Cu Cu Cu Cu Cu Cu Cu Cu Cu Cu Cu Cu Cu Cu Cu Cu Cu Cu Cu Cu Cu Cu Cu Cu Cu Cu Cu Cu Cu Cu Cu Cu Cu Cu Cu Cu Si Si Si Si Si Si Si Si Si C C C C C C C C C Si Si Si Si Si Si Si Si Si C C C C C C C C C Si Si Si Si Si Si Si Si Si C C C C C C C C C O", "lowest_form_A": [[5.03, 4.46, 23.58], [3.69, 6.58, 23.55], [-6.31, 6.56, 23.5], [-1.25, 2.24, 23.5], [-2.57, 4.43, 23.49], [-3.74, 6.54, 23.5], [1.32, 2.08, 23.55], [-0.01, 4.31, 23.49], [-1.18, 6.58, 23.49], [3.9, 2.17, 23.58], [2.48, 4.3, 23.58], [1.23, 6.54, 23.5], [6.4, 2.28, 23.55], [-2.1, 2.19, 21.06], [-6.31, 6.56, 21.04], [0.85, 2.91, 21.06], [-4.21, 4.38, 21.06], [-3.35, 7.3, 21.06], [3.8, 3.65, 21.06], [-1.25, 5.11, 21.08], [5.92, 1.46, 21.06], [1.69, 5.83, 21.06], [-0.83, 3.4, 21.69], [1.28, 1.2, 21.67], [2.11, 4.13, 21.62], [-2.94, 5.59, 21.69], [4.23, 1.94, 21.62], [5.06, 4.87, 21.62], [0.01, 6.33, 21.69], [7.19, 2.69, 21.67], [2.94, 7.06, 21.67], [6.32, 3.66, 0.9], [5.05, 5.87, 0.89], [-5.04, 5.86, 0.89], [-0.01, 1.45, 0.89], [-1.28, 3.65, 0.87], [-2.5, 5.86, 0.87], [2.56, 1.46, 0.9], [1.26, 3.62, 0.89], [0.02, 5.81, 0.87], [5.1, 1.46, 0.9], [3.8, 3.65, 0.91], [2.53, 5.82, 0.9], [1.29, 8.01, 0.89], [7.6, 2.92, 2.94], [-2.53, 2.92, 2.95], [-3.78, 5.12, 2.94], [1.27, 0.73, 2.94], [-0.0, 2.91, 2.94], [-1.25, 5.11, 2.93], [-2.5, 7.3, 2.94], [2.54, 2.91, 2.96], [1.27, 5.1, 2.94], [0.02, 7.29, 2.94], [5.07, 2.92, 2.96], [3.8, 5.11, 2.96], [2.54, 7.3, 2.94], [-2.52, 4.38, 5.0], [-3.77, 6.58, 4.99], [1.27, 2.19, 5.0], [0.01, 4.37, 5.0], [-1.24, 6.56, 5.0], [3.81, 2.19, 5.01], [2.54, 4.37, 5.01], [1.29, 6.56, 5.0], [6.34, 2.18, 5.0], [5.06, 4.38, 5.01], [3.81, 6.57, 4.99], [-6.31, 6.57, 4.99], [-1.26, 2.18, 5.0], [-1.26, 3.64, 7.05], [-2.51, 5.84, 7.05], [2.54, 1.47, 7.05], [1.28, 3.64, 7.06], [0.03, 5.83, 7.05], [5.08, 1.46, 7.06], [3.81, 3.64, 7.09], [2.56, 5.83, 7.05], [1.29, 8.02, 7.03], [6.32, 3.64, 7.05], [5.07, 5.84, 7.06], [-5.04, 5.84, 7.03], [0.01, 1.46, 7.03], [0.01, 2.89, 9.09], [-1.24, 5.11, 9.1], [-2.52, 7.32, 9.09], [2.54, 2.93, 9.15], [1.31, 5.11, 9.09], [0.05, 7.3, 9.09], [5.07, 2.9, 9.15], [3.83, 5.11, 9.15], [2.56, 7.3, 9.08], [7.6, 2.91, 9.08], [-2.52, 2.89, 9.09], [-3.79, 5.13, 9.09], [1.28, 0.73, 9.08], [1.26, 2.15, 11.21], [0.22, 4.26, 11.11], [-1.25, 6.79, 11.11], [3.77, 2.23, 11.32], [2.61, 4.39, 11.31], [1.33, 6.54, 11.17], [6.38, 2.18, 11.21], [5.07, 4.32, 11.32], [3.79, 6.6, 11.21], [-6.3, 6.57, 11.11], [-1.28, 2.16, 11.17], [-2.7, 4.26, 11.11], [-3.78, 6.62, 11.17], [2.94, 0.74, 13.45], [-1.25, 5.11, 13.67], [-0.42, 8.01, 13.45], [0.84, 2.93, 13.45], [1.71, 5.84, 13.45], [-6.31, 6.57, 13.44], [3.8, 3.65, 13.45], [-4.19, 4.38, 13.45], [6.75, 4.36, 13.45], [4.22, 1.94, 14.11], [0.03, 6.32, 14.15], [7.17, 2.66, 14.11], [2.12, 4.14, 14.11], [2.97, 7.06, 14.11], [1.26, 1.22, 14.11], [5.07, 4.86, 14.11], [-2.95, 5.61, 14.15], [-0.84, 3.39, 14.15], [-2.95, 5.6, 16.04], [-0.83, 3.39, 16.04], [0.02, 6.33, 16.04], [1.27, 1.22, 16.01], [2.12, 4.13, 16.01], [2.96, 7.05, 16.01], [4.22, 1.94, 16.01], [5.07, 4.86, 16.01], [7.17, 2.67, 16.01], [-1.67, 6.81, 16.64], [0.43, 4.62, 16.65], [1.28, 7.54, 16.64], [2.54, 2.43, 16.63], [3.38, 5.35, 16.63], [-4.63, 6.09, 16.64], [5.49, 3.16, 16.63], [-2.52, 3.89, 16.64], [-0.41, 1.69, 16.64], [-2.52, 3.89, 18.54], [-0.41, 1.7, 18.53], [0.43, 4.62, 18.54], [-4.63, 6.08, 18.53], [2.54, 2.43, 18.53], [3.38, 5.35, 18.53], [-1.67, 6.81, 18.54], [5.49, 3.16, 18.53], [1.28, 7.54, 18.53], [-1.25, 5.11, 19.17], [0.85, 2.91, 19.16], [1.69, 5.84, 19.15], [-3.36, 7.29, 19.15], [3.8, 3.65, 19.14], [-4.21, 4.38, 19.16], [-0.4, 8.03, 19.16], [-2.09, 2.19, 19.15], [-6.31, 6.56, 19.15], [-1.25, 5.11, 12.03]], "top_of_the_easiest_route_A": [[5.03, 4.46, 23.58], [3.69, 6.58, 23.55], [-6.31, 6.56, 23.5], [-1.25, 2.24, 23.5], [-2.57, 4.43, 23.49], [-3.74, 6.54, 23.5], [1.32, 2.08, 23.55], [-0.01, 4.31, 23.49], [-1.18, 6.58, 23.49], [3.9, 2.17, 23.58], [2.48, 4.3, 23.58], [1.23, 6.54, 23.5], [6.4, 2.28, 23.55], [-2.1, 2.19, 21.06], [-6.31, 6.56, 21.04], [0.85, 2.91, 21.06], [-4.21, 4.38, 21.06], [-3.35, 7.3, 21.06], [3.8, 3.65, 21.06], [-1.25, 5.11, 21.08], [5.92, 1.46, 21.06], [1.69, 5.83, 21.06], [-0.83, 3.4, 21.69], [1.28, 1.2, 21.67], [2.11, 4.13, 21.62], [-2.94, 5.59, 21.69], [4.23, 1.94, 21.62], [5.06, 4.87, 21.62], [0.01, 6.33, 21.69], [7.19, 2.69, 21.67], [2.94, 7.06, 21.67], [6.36, 3.72, 0.9], [5.09, 5.92, 0.89], [-5.0, 5.92, 0.89], [0.03, 1.51, 0.9], [-1.24, 3.71, 0.87], [-2.46, 5.92, 0.87], [2.6, 1.52, 0.9], [1.29, 3.68, 0.9], [0.06, 5.87, 0.87], [5.14, 1.52, 0.89], [3.84, 3.7, 0.91], [2.56, 5.88, 0.91], [1.33, 8.07, 0.89], [7.67, 3.03, 2.95], [-2.45, 3.04, 2.95], [-3.7, 5.23, 2.94], [1.35, 0.85, 2.95], [0.07, 3.03, 2.95], [-1.18, 5.22, 2.94], [-2.42, 7.41, 2.94], [2.62, 3.03, 2.96], [1.35, 5.21, 2.96], [0.1, 7.4, 2.94], [5.15, 3.03, 2.96], [3.88, 5.22, 2.97], [2.62, 7.41, 2.95], [-2.41, 4.55, 5.0], [-3.66, 6.74, 4.98], [1.38, 2.36, 5.0], [0.12, 4.54, 5.01], [-1.12, 6.73, 5.0], [3.93, 2.36, 5.0], [2.66, 4.54, 5.02], [1.4, 6.73, 5.01], [6.46, 2.36, 5.0], [5.18, 4.54, 5.01], [3.92, 6.74, 5.0], [-6.19, 6.74, 4.99], [-1.15, 2.36, 5.01], [-1.12, 3.88, 7.07], [-2.35, 6.07, 7.04], [2.69, 1.69, 7.03], [1.42, 3.87, 7.08], [0.18, 6.06, 7.07], [5.24, 1.69, 7.05], [3.97, 3.86, 7.08], [2.71, 6.05, 7.07], [1.46, 8.26, 7.04], [6.48, 3.87, 7.08], [5.22, 6.05, 7.06], [-4.88, 6.07, 7.02], [0.16, 1.69, 7.06], [0.17, 3.22, 9.12], [-1.05, 5.43, 9.13], [-2.31, 7.61, 9.06], [2.71, 3.19, 9.12], [1.49, 5.38, 9.14], [0.27, 7.61, 9.08], [5.28, 3.18, 9.17], [4.0, 5.35, 9.16], [2.77, 7.55, 9.1], [7.8, 3.21, 9.12], [-2.34, 3.18, 9.15], [-3.59, 5.38, 9.06], [1.45, 1.02, 9.06], [1.43, 2.51, 11.15], [0.26, 4.71, 11.2], [-0.88, 7.14, 11.06], [3.97, 2.63, 11.2], [2.74, 4.73, 11.28], [1.54, 6.87, 11.22], [6.61, 2.59, 11.35], [5.29, 4.72, 11.39], [4.07, 6.88, 11.19], [-6.09, 6.84, 11.13], [-1.03, 2.53, 11.25], [-2.29, 4.64, 11.11], [-3.64, 6.96, 11.02], [3.0, 0.58, 13.55], [-1.39, 5.14, 13.54], [-0.42, 8.0, 13.45], [0.81, 2.87, 13.41], [1.64, 5.78, 13.43], [-6.34, 6.49, 13.43], [3.75, 3.59, 13.44], [-4.26, 4.3, 13.5], [6.71, 4.32, 13.45], [4.2, 1.88, 14.09], [-0.05, 6.28, 14.1], [7.16, 2.63, 14.12], [2.07, 4.08, 14.1], [2.89, 6.99, 14.12], [1.26, 1.15, 14.06], [5.02, 4.78, 14.12], [-3.05, 5.48, 14.29], [-0.89, 3.38, 14.07], [-3.0, 5.53, 16.11], [-0.87, 3.37, 16.0], [-0.03, 6.29, 16.01], [1.25, 1.17, 15.99], [2.08, 4.1, 16.0], [2.92, 7.01, 16.01], [4.2, 1.9, 16.01], [5.04, 4.81, 16.02], [7.15, 2.64, 16.01], [-1.71, 6.77, 16.65], [0.4, 4.58, 16.63], [1.24, 7.5, 16.63], [2.51, 2.39, 16.62], [3.35, 5.31, 16.63], [-4.68, 6.05, 16.66], [5.46, 3.12, 16.64], [-2.54, 3.83, 16.67], [-0.43, 1.67, 16.61], [-2.54, 3.86, 18.56], [-0.43, 1.68, 18.52], [0.41, 4.6, 18.53], [-4.66, 6.06, 18.54], [2.52, 2.41, 18.52], [3.36, 5.33, 18.53], [-1.69, 6.79, 18.55], [5.47, 3.14, 18.54], [1.25, 7.52, 18.53], [-1.27, 5.08, 19.17], [0.84, 2.89, 19.15], [1.67, 5.82, 19.15], [-3.38, 7.27, 19.15], [3.79, 3.63, 19.14], [-4.23, 4.36, 19.16], [-0.42, 8.01, 19.16], [-2.1, 2.16, 19.16], [-6.34, 6.55, 19.15], [-2.16, 6.33, 12.26]]}, "notes_on_the_results": {"doubts": ["For O as an interstitial, at the interface: at its highest point in either direction the two sides have sheared by 0.4 Å, which one defect couldn't do to a wide interface, so that barrier may depend on the cell's width."]}, "run_times": ["search for forms and paths on the learned potential PET-MAD, 13 runs (108 to 164 atoms): 3 to 875 s each on 8 vCPUs (AMD EPYC, Intel Xeon).", "search for forms and paths on the learned potential PET-MAD (164 atoms): 3,178 s on 16 vCPUs (Intel Xeon).", "r²SCAN relaxations of forms, paths and saddles in the DFT code, 16 runs (163 to 164 atoms): 154 to 3,257 s each on 16 vCPUs (AMD EPYC, Intel Xeon).", "r²SCAN single point, with a search for lower electronic states, in the DFT code, 15 runs (108 to 164 atoms): 37 to 58 s each on one H100.", "PBEsol stresses of the perfect crystal, for its lattice, in the DFT code (1 atoms): 4 s on 16 vCPUs (AMD EPYC).", "PBEsol single point, with a search for lower electronic states, in the DFT code, 8 runs (108 to 164 atoms): 23 to 35 s each on one H100.", "RPBE stresses of the perfect crystal, for its lattice, in the DFT code (1 atoms): 5 s on 16 vCPUs (AMD EPYC).", "RPBE single point, with a search for lower electronic states, in the DFT code, 8 runs (108 to 164 atoms): 26 to 32 s each on one H100.", "r²SCAN relaxations of forms, paths and saddles in the DFT code, 4 runs (108 to 109 atoms): 211 to 590 s each on 8 vCPUs (AMD EPYC, Intel Xeon).", "r²SCAN single point, with a search for lower electronic states, in the DFT code (108 atoms): 441 s on 16 vCPUs (AMD EPYC).", "PBEsol single point, with a search for lower electronic states, in the DFT code (108 atoms): 281 s on 16 vCPUs (AMD EPYC).", "RPBE single point, with a search for lower electronic states, in the DFT code (108 atoms): 298 s on 16 vCPUs (AMD EPYC)."]}